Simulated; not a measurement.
{"subject": "Diffusion of C as an interstitial along the coincidence interface of Si-terminated CoSi2(111) with β-Si3N4(0001)", "series": ["Interstitials diffusing along the coincidence interface of Si-terminated CoSi2(111) with β-Si3N4(0001), in which the moving element changes", "Diffusion of C as an interstitial along interfaces of CoSi2 (fluorite), in which the liner or cap changes"], "method": "Plane-wave PAW r²SCAN, at a cutoff of 510 eV, with no spin–orbit coupling, zero-point energy, tunnelling or entropy. The periodic cell has 116 sites and one defect, 7.5 Å from its images. Its size is fixed, as are the atoms at its second interface, 15.3 Å away through the CoSi2 and 12.0 Å on the other side. The perfect crystal's cell has 96 sites, and meshes that are about as dense. A learned potential proposed the defect's forms and the hops between them, some of several atoms at once, from 4.5 Å into the CoSi2, where heights are negative, to 1.0 Å beyond the interface. The guest wasn't tried on the sites of the Si3N4 or inside that, where it may lie lower. An optimiser of ours then relaxed on r²SCAN's forces the forms that might be lowest, and the forms and saddles of the lowest routes, aiming at 0.03 eV/Å, on 6 k-points and with a Gaussian smearing of 0.25 eV. Those runs had no spin. Hops in which atoms pass from site to site in a ring round the cell, or that take an antisite about half its width from the rest of the defect, were left out. Each relaxed hop was traced from end to end, in steps that move no atom by more than about 1 Å, so a short one may have no points but its ends and its top. No frequencies were calculated. Each energy is a single point on 42 k-points, with a search for lower electronic states, extrapolated from a smearing of 0.15 eV. There the program solves a few k-points and interpolates to the rest, and the search's trials take a coarser mesh. The other methods are such single points on r²SCAN's deciding structures, on 42 k-points, scaled to their own volume of CoSi2: PBEsol (480 eV, lengths × 0.9993) and RPBE (480 eV, lengths × 1.0144). Lengths, charges and moments are r²SCAN's. A route is a chain of hops that carries C on without end, at least partly along the named direction, and its migration barrier is its highest point over that defect's lowest form. Each migration barrier counts from the lowest state in its own cell, so where the interface binds the mover it can have a higher one than the crystal and still carry more.", "known_errors": "In random cases without a gap, a second search, twice as hard and on another potential, changed the easiest direction's value by 0.03 eV on average (2% of the mean value), and by over 0.1 eV in 4 of 32, and the other direction's by 0.02 eV on average (1% of the mean value), and by over 0.1 eV in 3 of 32. In tests, mostly of metals' grain boundaries, a new search in a cell of about twice the area changed the easiest direction's value by 0.15 eV on average (8% of the mean value), and by over 0.1 eV in 7 of 12, and the other direction's by 0.13 eV on average (6% of the mean value), and by over 0.1 eV in 3 of 11. One ordered boundary or interface at 0 K isn't a real one, which is more disordered and has many routes. ", "lab_check": "This sort missed its lab check, of activation energies along wires' interfaces. Differences between liners or caps were off by 0.39 eV, or 128% of their measured size. Real liners and caps are often amorphous, and ours are crystals.", "clean_interface": {"method": "r²SCAN", "surface_cells_of_wire_and_partner": [4, 1], "angle_between_their_shortest_lattice_vectors_deg": 0.0, "wire_strain_percent": 0, "partner_principal_strains_percent": [-1.2, -1.2], "wire_thickness_A": 15.3, "partner_thickness_A": 11.9, "wire_atoms_in_a_full_layer": 12, "wire_atoms_added_at_the_interface": 0, "wires_outer_layers": [{"atoms": 12, "spacing_from_the_partners_first_layer_A": 2.38}], "pairs_across_the_interface": {"Co-N": {"shortest_A": 2.93}, "Co-Si": {"shortest_A": 2.3, "within_2.84_A": {"pairs_per_nm2": 6.1, "mean_A": 2.3}}, "Si-N": {"shortest_A": 1.77, "within_2.18_A": {"pairs_per_nm2": 8.2, "mean_A": 1.8}}, "Si-Si": {"shortest_A": 2.6, "within_2.66_A": {"pairs_per_nm2": 6.1, "mean_A": 2.6}}}, "a_layer_of_the_wire": "It has 3 planes, over which its values are means. The outermost plane is 1.64 Å from the partner's first layer.", "work_of_parting_one_layer_within_the_wire_J_m2": 3.13, "found_by": "learned potentials' searches over translations and the number of the wire's formula units, with the lowest forms relaxed in r²SCAN. The orientation and termination were chosen, and the interface was kept sharp."}, "doubts": ["Some of these results are doubtful; see the notes after them."], "in_the_perfect_crystal": [{"defect": "C as an interstitial", "searched": {"PET-MAD": {"starts": 29, "forms": 5, "paths": 124}, "r²SCAN": {"forms": 5, "paths": 1, "further_tops_looked_at": 5}}, "forms": [{"form": "A", "C": {"neighbours_A": {"Si": [2.11, 2.12, 2.13, 2.13, 2.23, 2.57, 2.57, 2.63]}, "next_atom_beyond_those_A": 3.49, "Voronoi_volume_A3": 10.4, "Bader_charge_e": -2.27}, "antisites": ["C on Co"], "atoms_between_sites": ["Co"], "host_atoms_well_off_their_sites": 1, "over_the_lowest_form_eV": {"r²SCAN": 0.0}}, {"form": "B", "C": {"neighbours_A": {"Si": [1.74, 1.74], "Co": [1.81, 1.82]}, "next_atom_beyond_those_A": 3.02, "Voronoi_volume_A3": 10.2, "Bader_charge_e": -2.05}, "over_the_lowest_form_eV": {"r²SCAN": 0.9}}, {"form": "C", "C": {"neighbours_A": {"Si": [1.75, 2.14, 2.31, 2.33], "Co": [2.04, 2.04, 2.1]}, "next_atom_beyond_those_A": 2.87, "Voronoi_volume_A3": 9.1, "Bader_charge_e": -1.87}, "over_the_lowest_form_eV": {"r²SCAN": 1.46}}], "main_hops": [{"hop": 1, "between_forms": ["B", "C"], "atoms_that_move_A": [["C", 1.1]], "C_at_the_top": {"neighbours_A": {"Si": [1.73, 1.97, 2.09], "Co": [1.87, 2.25]}, "next_atom_beyond_those_A": 2.53, "Voronoi_volume_A3": 10.1, "Bader_charge_e": -2.06}, "top_over_its_two_ends_eV": {"r²SCAN": [0.62, 0.06]}, "top_over_the_lowest_form_eV": {"r²SCAN": 1.52}}], "lowest_route_in_any_direction": {"hops_in_a_repeat": 4, "repeat_A": 3.76, "highest_hop": 1, "migration_barrier_eV": {"r²SCAN": 1.52, "PBEsol": 1.54, "RPBE": 1.18}}}], "at_the_interface": [{"defect": "C as an interstitial", "searched": {"PET-MAD": {"starts": 89, "forms": 39, "paths": 876}, "r²SCAN": {"forms": 7, "paths": 7, "further_tops_looked_at": 30}}, "forms": [{"form": "A", "C": {"height_A": -0.66, "neighbours_A": {"Si": [1.76, 1.85, 2.04], "Co": [2.02, 2.24]}, "next_atom_beyond_those_A": 2.73, "Voronoi_volume_A3": 9.9, "Bader_charge_e": -2.38}, "over_the_lowest_form_eV": {"r²SCAN": 0.0}}, {"form": "B", "C": {"height_A": -1.22, "neighbours_A": {"Co": [1.81, 2.17], "Si": [1.84, 1.95, 1.97]}, "next_atom_beyond_those_A": 2.87, "Voronoi_volume_A3": 10.3, "Bader_charge_e": -2.22}, "over_the_lowest_form_eV": {"r²SCAN": 0.11}}, {"form": "C", "C": {"height_A": -1.56, "neighbours_A": {"Si": [1.78, 1.97, 1.98], "Co": [1.82, 2.1]}, "next_atom_beyond_those_A": 2.89, "Voronoi_volume_A3": 10.9, "Bader_charge_e": -2.27}, "over_the_lowest_form_eV": {"r²SCAN": 0.34}}, {"form": "D", "C": {"height_A": -1.68, "neighbours_A": {"Si": [1.81, 1.89, 1.9], "Co": [1.99, 2.08]}, "next_atom_beyond_those_A": 2.77, "Voronoi_volume_A3": 10.0, "Bader_charge_e": -2.41}, "atoms_between_sites": ["C", "Si"], "over_the_lowest_form_eV": {"r²SCAN": 0.61}}, {"form": "E", "C": {"height_A": -1.01, "neighbours_A": {"Si": [1.76, 2.14, 2.35], "Co": [2.02, 2.14, 2.2]}, "next_atom_beyond_those_A": 2.66, "Voronoi_volume_A3": 10.7, "Bader_charge_e": -1.88}, "over_the_lowest_form_eV": {"r²SCAN": 1.58}}], "main_hops": [{"hop": 1, "between_forms": ["A", "C"], "atoms_that_move_A": [["C", 1.44]], "C_at_the_top": {"height_A": -0.82, "neighbours_A": {"Si": [1.79, 1.92], "Co": [1.89, 1.92]}, "next_atom_beyond_those_A": 2.35, "Voronoi_volume_A3": 9.7, "Bader_charge_e": -2.11}, "top_over_its_two_ends_eV": {"r²SCAN": [0.76, 0.41]}, "top_over_the_lowest_form_eV": {"r²SCAN": 0.76}}, {"hop": 2, "between_forms": ["B", "C"], "atoms_that_move_A": [["C", 1.74]], "C_at_the_top": {"height_A": -1.43, "neighbours_A": {"Co": [1.73], "Si": [1.81, 1.88]}, "next_atom_beyond_those_A": 2.46, "Voronoi_volume_A3": 12.0, "Bader_charge_e": -1.75}, "top_over_its_two_ends_eV": {"r²SCAN": [0.67, 0.44]}, "top_over_the_lowest_form_eV": {"r²SCAN": 0.78}}, {"hop": 3, "between_forms": ["A", "D"], "atoms_that_move_A": [["C", 2.08], ["Si", 0.9]], "C_at_the_top": {"height_A": -0.92, "neighbours_A": {"Si": [1.79, 1.97], "Co": [1.8, 2.14]}, "next_atom_beyond_those_A": 2.34, "Voronoi_volume_A3": 11.6, "Bader_charge_e": -1.86}, "top_over_its_two_ends_eV": {"r²SCAN": [1.24, 0.63]}, "top_over_the_lowest_form_eV": {"r²SCAN": 1.24}}, {"hop": 4, "between_forms": ["D", "E"], "atoms_that_move_A": [["C", 1.95]], "C_at_the_top": {"height_A": -1.08, "neighbours_A": {"Si": [1.75, 1.99], "Co": [1.94, 2.02]}, "next_atom_beyond_those_A": 2.48, "Voronoi_volume_A3": 10.8, "Bader_charge_e": -1.94}, "top_over_its_two_ends_eV": {"r²SCAN": [1.01, 0.04]}, "top_over_the_lowest_form_eV": {"r²SCAN": 1.62}}], "lowest_route_along_[-101]": {"hops_in_a_repeat": 7, "repeat_A": {"[-101]": 3.76, "[1-21]": 6.51}, "highest_hop": 4, "migration_barrier_eV": {"r²SCAN": 1.62, "PBEsol": 1.45, "RPBE": 1.46}}, "lowest_route_along_[1-21]": {"hops_in_a_repeat": 7, "repeat_A": {"[-101]": 3.76, "[1-21]": 6.51}, "highest_hop": 4, "migration_barrier_eV": {"r²SCAN": 1.62, "PBEsol": 1.45, "RPBE": 1.46}}}], "result": {"in the perfect crystal": {"migration_barrier_eV": {"r²SCAN": 1.52, "PBEsol": 1.54, "RPBE": 1.18}}, "along [-101]": {"migration_barrier_eV": {"r²SCAN": 1.62, "PBEsol": 1.45, "RPBE": 1.46}}, "along [1-21]": {"migration_barrier_eV": {"r²SCAN": 1.62, "PBEsol": 1.45, "RPBE": 1.46}}, "segregation_energy_eV_negative_if_bound": {"r²SCAN": -0.91, "PBEsol": -0.64, "RPBE": -0.92}, "easiest_top_over_the_lowest_state_in_the_perfect_crystal_eV": {"r²SCAN": 0.7, "PBEsol": 0.81, "RPBE": 0.54}, "easiest_direction_less_the_perfect_crystal_eV": {"r²SCAN": 0.1, "PBEsol": -0.08, "RPBE": 0.28}, "agreement": "The methods disagree on the sign. In PBEsol the migration barrier is lower along the interface. In r²SCAN and RPBE the migration barrier is higher along the interface. They span 0.36 eV, or 129% of the largest.", "with_the_segregation_energy_counted": {"about": "That difference plus the segregation energy is the change in the activation energy of the flux that this defect carries, while it's dilute and in equilibrium with the perfect crystal. A strongly bound one soon fills its sites, and then gains less. Another defect may carry more.", "easiest_direction_less_the_perfect_crystal_eV": {"r²SCAN": -0.81, "PBEsol": -0.72, "RPBE": -0.64}, "agreement": "The methods agree on the sign. In r²SCAN, PBEsol and RPBE that flux has a lower activation energy along the interface. They span 0.17 eV, or 21% of the largest."}, "log10_rates": {"about": "The common logarithm of (kT/h) exp(−E/kT), per second, with that migration barrier as E. The prefactor is assumed, and entropies and correlation are left out, so it may be off by a few powers of ten. It's for a defect that is already there.", "at_100_C": {"easiest direction": {"r²SCAN": -9.0, "PBEsol": -6.7, "RPBE": -6.8, "spread": 2.3}, "perfect crystal": {"r²SCAN": -7.6, "PBEsol": -7.9, "RPBE": -3.0, "spread": 4.9}}, "at_400_C": {"easiest direction": {"r²SCAN": 1.0, "PBEsol": 2.3, "RPBE": 2.2, "spread": 1.3}, "perfect crystal": {"r²SCAN": 1.8, "PBEsol": 1.6, "RPBE": 4.3, "spread": 2.7}}}}, "structures": {"of": "C as an interstitial, at the interface, relaxed in r²SCAN", "cell_A": [[7.5171, 0.0, 0.0], [-3.7586, 6.51, 0.0], [3.7586, -2.17, 27.2728]], "interface_at_z_A": 13.64, "symbols": "Si Si Si Si Co Co Co Co Si Si Si Si Si Si Si N N N N Si Si Si N N N N Si Si Si Si Co Co Co Co Si Si Si Si Si Si Si Si Co Co Co Co Si Si Si Si Si Si Si Si Co Co Co Co Si Si Si Si Si Si Si Si Co Co Co Co Si Si Si Si Si Si Si N N N N Si Si Si N N N N Si Si Si N N N N Si Si Si N N N N Si Si Si N N N N Si Si Si N N N N C", "lowest_form_A": [[5.54, -0.91, 26.28], [3.76, 2.17, 26.64], [9.3, -1.26, 26.28], [7.71, 2.17, 26.28], [-0.0, 4.34, 27.21], [9.51, 0.84, 27.04], [7.25, -2.15, 27.04], [5.78, 1.31, 27.04], [0.17, 2.18, 0.62], [-1.96, 5.28, 0.62], [3.76, 2.17, 0.52], [1.78, 5.57, 0.62], [7.67, 2.65, 23.22], [5.14, -1.19, 23.22], [9.73, -1.46, 23.22], [-0.0, 4.34, 23.22], [6.12, 1.93, 23.26], [2.78, 4.34, 23.26], [2.37, 0.25, 23.26], [3.59, 3.98, 24.78], [2.27, 1.12, 24.78], [5.4, 1.41, 24.78], [3.76, 2.17, 24.77], [8.94, -1.88, 24.66], [8.43, 2.18, 24.66], [5.17, -0.29, 24.66], [3.74, 0.06, 2.1], [1.96, 3.34, 2.1], [7.56, 0.05, 2.2], [5.69, 3.25, 2.11], [-1.85, 5.43, 2.87], [0.09, 2.24, 2.87], [1.89, 5.52, 2.87], [3.81, 2.22, 2.86], [1.95, 1.12, 3.64], [0.05, 4.4, 3.64], [5.7, 1.18, 3.66], [3.78, 4.39, 3.65], [1.96, 5.53, 5.18], [3.84, 2.26, 5.17], [-1.81, 5.51, 5.17], [0.09, 2.27, 5.17], [0.08, 4.44, 5.94], [1.95, 1.18, 5.92], [3.84, 4.43, 5.94], [5.74, 1.21, 5.96], [3.85, 0.12, 6.65], [1.97, 3.36, 6.7], [7.61, 0.1, 6.71], [5.73, 3.37, 6.75], [3.87, 4.46, 8.22], [5.8, 1.26, 8.24], [0.14, 4.49, 8.22], [1.98, 1.26, 8.2], [2.0, 3.42, 9.02], [3.92, 0.21, 8.92], [5.78, 3.42, 9.12], [7.63, 0.11, 9.02], [1.96, 5.6, 9.8], [3.88, 2.33, 9.78], [-1.68, 5.64, 9.51], [0.16, 2.25, 9.8], [5.85, 3.18, 11.4], [7.54, 0.12, 11.36], [2.01, 3.39, 11.25], [3.76, 0.22, 11.21], [3.89, 2.33, 12.12], [5.58, -0.78, 12.16], [0.29, 2.21, 12.15], [5.72, 5.44, 11.65], [3.21, 4.37, 13.06], [5.81, 1.26, 12.93], [0.09, 4.44, 12.46], [2.02, 0.92, 12.84], [0.14, 2.51, 14.39], [5.11, -1.12, 14.47], [5.74, 4.87, 14.46], [-0.1, 4.33, 14.34], [6.11, 1.79, 14.58], [2.62, 4.27, 14.66], [2.13, 0.11, 14.45], [3.48, 3.75, 16.02], [2.27, 1.06, 15.9], [5.24, 1.42, 15.98], [3.66, 2.06, 15.89], [5.05, 4.45, 15.99], [0.94, 2.14, 15.91], [5.03, -0.27, 15.97], [0.14, 2.58, 17.37], [5.07, -1.21, 17.42], [5.88, 4.96, 17.41], [-0.07, 4.28, 17.37], [6.09, 1.88, 17.41], [2.7, 4.3, 17.46], [2.27, 0.16, 17.39], [3.51, 3.83, 18.9], [2.33, 1.1, 18.85], [5.29, 1.45, 18.88], [3.71, 2.12, 18.86], [5.08, 4.53, 18.89], [0.94, 2.11, 18.84], [5.11, -0.26, 18.87], [7.69, 2.61, 20.3], [5.1, -1.17, 20.33], [9.67, -1.52, 20.32], [-0.03, 4.31, 20.31], [6.12, 1.91, 20.33], [2.73, 4.32, 20.36], [2.33, 0.2, 20.33], [3.56, 3.86, 21.81], [2.36, 1.14, 21.79], [5.31, 1.47, 21.8], [3.74, 2.16, 21.8], [5.12, 4.57, 21.79], [0.96, 2.14, 21.77], [5.14, -0.24, 21.78], [4.95, 4.12, 12.97]], "top_of_the_easiest_route_A": [[5.54, -0.91, 26.28], [3.76, 2.17, 26.64], [9.3, -1.26, 26.28], [7.71, 2.17, 26.28], [-0.0, 4.34, 27.21], [9.51, 0.84, 27.04], [7.25, -2.15, 27.04], [5.78, 1.31, 27.04], [0.17, 2.18, 0.62], [-1.96, 5.28, 0.62], [3.76, 2.17, 0.52], [1.78, 5.57, 0.62], [7.67, 2.65, 23.22], [5.14, -1.19, 23.22], [9.73, -1.46, 23.22], [-0.0, 4.34, 23.22], [6.12, 1.93, 23.26], [2.78, 4.34, 23.26], [2.37, 0.25, 23.26], [3.59, 3.98, 24.78], [2.27, 1.12, 24.78], [5.4, 1.41, 24.78], [3.76, 2.17, 24.77], [8.94, -1.88, 24.66], [8.43, 2.18, 24.66], [5.17, -0.29, 24.66], [3.69, 0.02, 2.09], [1.9, 3.3, 2.09], [7.5, 0.0, 2.19], [5.63, 3.21, 2.09], [-1.92, 5.38, 2.86], [0.03, 2.19, 2.85], [1.83, 5.47, 2.86], [3.74, 2.18, 2.84], [1.88, 1.07, 3.62], [-0.02, 4.35, 3.62], [5.63, 1.12, 3.62], [3.71, 4.34, 3.62], [1.84, 5.44, 5.15], [3.72, 2.18, 5.14], [-1.92, 5.43, 5.15], [-0.03, 2.18, 5.15], [-0.04, 4.35, 5.9], [1.85, 1.1, 5.89], [3.72, 4.34, 5.9], [5.59, 1.1, 5.89], [3.72, 0.01, 6.67], [1.84, 3.27, 6.68], [7.48, 0.01, 6.6], [5.6, 3.26, 6.68], [3.73, 4.33, 8.18], [5.57, 1.09, 8.17], [-0.06, 4.35, 8.18], [1.85, 1.13, 8.17], [1.83, 3.31, 9.0], [3.68, -0.01, 8.98], [5.62, 3.25, 9.0], [7.49, 0.01, 8.85], [1.79, 5.46, 9.72], [3.71, 2.17, 9.71], [-1.94, 5.41, 9.71], [-0.01, 2.21, 9.7], [5.65, 3.13, 11.27], [7.32, 0.08, 10.91], [1.94, 3.39, 11.26], [3.62, 0.0, 11.24], [3.68, 2.15, 11.98], [5.61, -0.79, 12.21], [0.24, 2.06, 12.22], [5.47, 5.2, 12.23], [3.58, 4.13, 13.01], [5.5, 1.35, 13.0], [0.01, 4.32, 12.54], [2.1, 0.96, 13.04], [0.17, 2.53, 14.46], [5.28, -1.12, 14.45], [5.9, 5.06, 14.48], [0.04, 4.33, 14.41], [6.09, 1.94, 14.57], [2.84, 4.31, 14.59], [2.39, 0.23, 14.61], [3.61, 3.84, 16.02], [2.39, 1.16, 16.02], [5.32, 1.47, 16.01], [3.76, 2.15, 16.02], [5.17, 4.55, 15.98], [0.98, 2.15, 15.96], [5.18, -0.24, 15.96], [0.2, 2.63, 17.42], [5.15, -1.16, 17.42], [5.96, 5.01, 17.43], [0.02, 4.33, 17.39], [6.16, 1.93, 17.45], [2.78, 4.35, 17.45], [2.36, 0.21, 17.46], [3.56, 3.86, 18.91], [2.39, 1.14, 18.91], [5.34, 1.49, 18.9], [3.76, 2.16, 18.91], [5.14, 4.56, 18.88], [1.0, 2.15, 18.88], [5.16, -0.22, 18.87], [7.72, 2.64, 20.33], [5.14, -1.15, 20.33], [9.71, -1.5, 20.34], [0.0, 4.34, 20.32], [6.15, 1.94, 20.35], [2.77, 4.35, 20.35], [2.36, 0.21, 20.36], [3.57, 3.87, 21.81], [2.38, 1.16, 21.81], [5.32, 1.48, 21.81], [3.76, 2.17, 21.82], [5.13, 4.58, 21.79], [0.98, 2.15, 21.78], [5.16, -0.23, 21.78], [0.39, 0.08, 12.56]]}, "notes_on_the_results": {"doubts": ["For C as an interstitial, in the perfect crystal: its lowest form has an atom on another element's site, and might come apart. Such forms weren't sought systematically, so other cells may have one that was missed. In r²SCAN, at the relaxations' settings, it lies 0.82 eV under the lowest relaxed form with none, from which its barriers would be that much lower. Its routes don't pass that form, so its barriers assume equilibrium between the forms, and leaving it may take more.", "For C as an interstitial, in the perfect crystal: its lowest form also has Co of the clean cell over 0.7 Å from any site, as when the guest pushes an atom aside or takes its place.", "This cell is only 7.5 Å wide, so its energies depend on the coverage. "]}, "run_times": ["search for forms and paths on the learned potential PET-MAD, 2 runs (97 to 117 atoms): 3 to 3,389 s each on 16 vCPUs (AMD EPYC).", "r²SCAN relaxations of forms, paths and saddles in the DFT code, 32 runs (97 to 117 atoms): 87 to 2,736 s each on 8 vCPUs (AMD EPYC, AMD EPYC 9755, Intel Xeon).", "search for forms and paths on the learned potential PET-MAD, 21 runs (97 to 117 atoms): 2 to 2,879 s each on 8 vCPUs (AMD EPYC, Intel Xeon).", "r²SCAN single point, with a search for lower electronic states, in the DFT code, 15 runs (96 to 117 atoms): 316 to 2,148 s each on 8 vCPUs (AMD EPYC, AMD EPYC 9755, Intel Xeon).", "PBEsol stresses of the perfect crystal, for its lattice, in the DFT code (3 atoms): 6 s on 16 vCPUs (AMD EPYC).", "PBEsol single point, with a search for lower electronic states, in the DFT code, 6 runs (96 to 117 atoms): 161 to 1,147 s each on 8 vCPUs (AMD EPYC, Intel Xeon).", "RPBE stresses of the perfect crystal, for its lattice, in the DFT code (3 atoms): 6 s on 16 vCPUs (AMD EPYC).", "RPBE single point, with a search for lower electronic states, in the DFT code, 6 runs (96 to 117 atoms): 174 to 1,357 s each on 8 vCPUs (AMD EPYC, AMD EPYC 9755, Intel Xeon)."]}